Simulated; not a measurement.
{"material": "P4mm PbTiO₃(210) on Pa-3 RuSe₂(100)", "family": "junctions of semiconductors and insulators", "design": {"substrate": "RuSe2", "film": "PbTiO3", "fit": 1}, "method": "One abrupt interface between two stoichiometric slabs in vacuum, at 0 K, with the film strained to the substrate. Indices are on the axes of each space group's standard setting. Each crystal was relaxed beforehand in r²SCAN+rVV10 in VASP. The learned potential PET-MAD ranked its faces and endings, and with D3 chose the arrangement, and but for magnetic metals and some other magnets set the film's thinning and inner displacements and each slab's far face, which DFT holds as they are. r²SCAN+rVV10 in our DFT code (PAW, 480 eV, dipole correction) relaxed up to 6 Å on each side of the interface, and the same atoms of each slab alone, for up to three pairs of endings. The values are those of the pair with the highest work of separation less the cost of its two cuts, which is the potential's less what the bare slabs gain in DFT. Band edges are those of the unstrained bulk crystals in HSE06, plus any spin–orbit shift from r²SCAN in VASP, lined up by the atoms' potentials in each slab's middle, and followed to the interface along any field there.", "check_against_measurements": {"summary": "The valence offsets were compared with published measurements on 103 pairs, whatever face was measured, and the conduction offsets on 40, many of them derived from measured gaps. They were 0.91 and 0.93 eV off (root mean square). Half of the valence offsets were within 0.38 eV, but 19 missed by over 1 eV, and the worst by 3.9 eV. Sorted afterwards, those with a face that is said to be made neutral by a partly filled plane, or with a warning of a field, did no better than predicting no change, and those with a gap of over 6 eV were about 1.2 eV off. The work and the dipole are unchecked. About a fifth of the library was added after this comparison: most of its magnets, ordered alloys and semimetals, every crystal of over 24 atoms, and those with Pr, Nd or a noble gas.", "properties": {"valence offset": {"bar": "missed, with a mean error in a change of 0.92 eV, against a bar of 0.35 and 1.76 for predicting no change", "least_change_taken_as_resolved": "0.95 eV"}, "conduction offset": {"bar": "missed, with a mean error in a change of 0.70 eV, against a bar of 0.35 and 1.42 for predicting no change", "least_change_taken_as_resolved": "0.95 eV"}}}, "warnings": ["Nothing tests how far the two crystals would react in time, or whether this interface could be grown. Other faces, endings or oxygen contents can give very different values."], "caution": "Some of these results are doubtful; see the notes after them.", "substrate": {"formula": "RuSe2", "space_group": "Pa-3", "lattice_lengths_A": [5.957, 5.957, 5.957], "face": "(100)", "cells_in_the_ending": 1, "outer_planes_before_relaxing": "Se₂, Ru₂ at 0.7 Å, Se₂ at 1.4 Å, Se₂ at 3.0 Å", "on_the_relaxed_bare_face": "each element's outermost atom lies at a depth of 0.0 Å for Se and 0.8 Å for Ru", "hse06_gap_eV": 1.23, "r2scan_rvv10_gap_without_spin_orbit_coupling_eV": 0.47, "spin_orbit_coupling_included": true, "bare_ionisation_energy_eV": 5.94, "bare_electron_affinity_eV": 4.72}, "film": {"formula": "PbTiO3", "space_group": "P4mm", "lattice_lengths_A": [3.895, 3.895, 4.133], "face": "(210)", "cells_in_the_ending": 1, "outer_planes_before_relaxing": "TiO₂, PbO at 0.9 Å, TiO₂ at 1.7 Å, PbO at 2.6 Å", "on_the_relaxed_bare_face": "each element's outermost atom lies at a depth of 0.0 Å for O, 1.0 Å for Ti and 1.4 Å for Pb", "note": "The lattice lengths are the unstrained crystal's, and the bare levels the strained film's.", "hse06_gap_eV": 2.86, "r2scan_rvv10_gap_without_spin_orbit_coupling_eV": 2.0, "spin_orbit_coupling_included": true, "bare_ionisation_energy_eV": 6.2, "bare_electron_affinity_eV": 3.34}, "fit": "2 cells of PbTiO₃(210) on 2 of RuSe₂(100), with [1-20] along [011], in 71.0 Å² and 206 atoms; the film is strained by +1.9% and −3.3% in the plane and +0.8% along its normal", "values": {"valence_offset_eV": -0.29, "conduction_offset_eV": 1.34, "work_of_separation_J_per_m2": 1.02, "shortest_distance_across_A": 2.11, "interface_dipole_eV": -0.03, "alignment": "straddling (type I), with the lower conduction edge in RuSe₂ and the higher valence edge in RuSe₂"}, "standard_errors": {}, "definitions": {"valence_offset_eV": "The film's valence edge less the substrate's.", "conduction_offset_eV": "The film's conduction edge less the substrate's.", "work_of_separation_J_per_m2": "The energy to part the interface into two relaxed slabs, with the film still strained.", "shortest_distance_across_A": "The shortest distance between an atom of the substrate and one of the film.", "interface_dipole_eV": "How far joining raises the film's levels against the substrate's, from where a common vacuum level puts them."}, "search": ["the learned potential PET-MAD, with D3's dispersion, relaxed 64 placings of 2 pairs of endings, and has a work of separation of 1.01 J/m² for this one", "RuSe₂ ends, before relaxing and in one cell of its face, in Se₂, Ru₂ at 0.7 Å, Se₂ at 1.4 Å, Se₂ at 3.0 Å", "PbTiO₃ ends, before relaxing and in one cell of its face, in TiO₂, PbO at 0.9 Å, TiO₂ at 1.7 Å, PbO at 2.6 Å"], "other_endings": ["in the same DFT with PbTiO₃ ending in PbO, TiO₂ at 0.9 Å, PbO at 1.7 Å, TiO₂ at 2.6 Å, which ranks 0.29 J/m² behind: valence offset −0.50 eV, conduction offset +1.13 eV, dipole −1.04 eV and work of separation 0.75 J/m², with a bare ionisation energy of 5.40 eV for PbTiO₃ and O–Ru nearest across (its joined cell's furthest atom, of O, moved 1.30 Å; less sure, for a rearranged joined cell and a rearranged bare slab)"], "bonding": "shortest distance across 2.11 Å (O–Ru, the film's atom first); contacts within 1.17 times their covalent radii and 0.7 Å of both atoms' shortest: O–Ru 2.8 per nm² at 2.11–2.36 Å, Ti–Se 4.2 per nm² at 2.68–2.95 Å, Ti–Ru 1.4 per nm² at 2.80 Å, Pb–Se 1.4 per nm² at 2.97 Å", "structure": {"cell_A": [[5.957, 5.957, 0.0], [-5.957, 5.957, 0.0], [0.0, 0.0, 56.0]], "symbols": "Se Se Ru Ru Se Se Se Se Ru Ru Se Se Se Se Ru Ru Se Se Se Se Ru Ru Se Se Se Se Ru Ru Se Se Se Se Ru Ru Se Se Se Se Ru Ru Se Se Se Se Ru Ru Se Se Se Se Ru Ru Se Se Se Se Ru Ru Se Se Se Se Ru Ru Se Se Se Se Ru Ru Se Se Se Se Ru Ru Se Se Se Se Ru Ru Se Se Se Se Ru Ru Se Se Se Se Ru Ru Se Se Pb O Ti O O Pb O Ti O O Pb O Ti O O Pb O Ti O O Pb O Ti O O Pb O Ti O O Pb O Ti O O Pb O Ti O O Pb O Ti O O Pb O Ti O O Pb O Ti O O Pb O Ti O O Pb O Ti O O Pb O Ti O O Pb O Ti O O Pb O Ti O O Pb O Ti O O Pb O Ti O O Pb O Ti O O Pb O Ti O O Pb O Ti O O Pb O Ti O O", "substrate_atoms": 96, "positions_from_the_learned_potential_A": [[-2.25, 9.64, 6.67], [-0.73, 6.66, 6.68], [-0.07, 2.89, 7.49], [-2.91, 5.87, 7.5], [-3.7, 8.17, 8.01], [0.72, 5.19, 8.01], [3.7, 5.23, 9.64], [-0.72, 8.21, 9.64], [0.0, 0.01, 10.34], [2.98, 2.98, 10.33], [-3.7, 6.69, 11.05], [0.73, 3.71, 11.05], [3.69, 3.69, 12.61], [-0.71, 6.67, 12.61], [-0.0, 2.98, 13.32], [-2.98, 5.96, 13.32], [2.26, 2.26, 14.03], [0.71, 5.24, 14.03], [3.69, 5.24, 15.58], [-0.71, 8.22, 15.58], [0.0, 0.0, 16.3], [2.98, 2.98, 16.3], [-3.69, 6.67, 17.01], [0.71, 3.69, 17.01], [3.69, 3.69, 18.56], [-0.71, 6.67, 18.56], [-0.0, 2.98, 19.28], [-2.98, 5.96, 19.28], [2.26, 2.26, 19.99], [0.71, 5.24, 19.99], [3.69, 5.24, 21.54], [-0.71, 8.22, 21.54], [0.0, 0.0, 22.26], [2.98, 2.98, 22.26], [-3.69, 6.67, 22.97], [0.71, 3.69, 22.97], [3.7, 3.71, 24.53], [-0.73, 6.69, 24.52], [0.0, 2.98, 25.23], [-2.98, 5.96, 25.25], [2.28, 2.28, 25.96], [0.71, 5.26, 25.93], [3.68, 5.2, 27.55], [-0.71, 8.16, 27.58], [0.0, 11.89, 28.17], [-3.0, 8.82, 28.15], [-3.73, 6.63, 28.86], [0.72, 3.66, 28.79], [-2.25, 3.69, 6.67], [5.23, 6.66, 6.68], [-0.07, 8.84, 7.49], [3.05, 5.87, 7.5], [2.26, 8.17, 8.01], [0.72, 11.15, 8.01], [-2.26, 5.23, 9.64], [-0.72, 2.26, 9.64], [0.0, 5.96, 10.34], [-2.97, 2.98, 10.33], [2.25, 6.69, 11.05], [0.73, 9.67, 11.05], [-2.26, 3.69, 12.61], [5.24, 6.67, 12.61], [-0.0, 8.94, 13.32], [2.98, 5.96, 13.32], [2.26, 8.22, 14.03], [0.71, 11.2, 14.03], [-2.26, 5.24, 15.58], [-0.71, 2.26, 15.58], [-0.0, 5.96, 16.3], [2.98, 8.94, 16.3], [2.26, 6.67, 17.01], [0.71, 9.65, 17.01], [-2.26, 3.69, 18.56], [5.24, 6.67, 18.56], [-0.0, 8.94, 19.28], [2.98, 5.96, 19.28], [2.26, 8.22, 19.99], [0.71, 11.2, 19.99], [-2.26, 5.24, 21.54], [-0.71, 2.26, 21.54], [-0.0, 5.96, 22.26], [2.98, 8.94, 22.26], [2.26, 6.67, 22.97], [0.71, 9.65, 22.97], [-2.27, 3.7, 24.52], [-0.72, 0.72, 24.52], [-0.0, 8.94, 25.26], [2.98, 5.96, 25.23], [2.26, 8.22, 25.94], [0.71, 11.2, 25.97], [-2.23, 5.19, 27.52], [-0.72, 2.24, 27.48], [0.06, 5.88, 28.11], [2.97, 8.9, 28.12], [2.27, 6.65, 28.86], [0.76, 9.67, 28.89], [0.94, 2.85, 48.91], [-0.07, 10.38, 49.33], [-5.41, 5.56, 48.14], [-0.53, 1.08, 48.25], [-2.07, 8.36, 48.28], [3.18, 5.52, 48.11], [-3.85, 6.61, 47.79], [-2.86, 7.99, 46.68], [1.67, 3.19, 46.73], [0.22, 10.67, 46.54], [-0.37, 1.74, 45.56], [-1.57, 8.83, 45.62], [-0.65, 10.28, 44.82], [4.08, 5.59, 44.78], [-3.39, 7.03, 44.87], [1.99, 4.15, 43.96], [-5.13, 5.25, 43.95], [-4.18, 6.72, 43.09], [0.48, 1.98, 43.08], [-0.98, 9.43, 43.08], [4.38, 6.53, 42.2], [-2.75, 7.63, 42.2], [-1.79, 9.1, 41.33], [2.86, 4.36, 41.33], [-4.56, 5.86, 41.33], [0.8, 2.96, 40.45], [-0.36, 10.01, 40.44], [-5.37, 5.53, 39.57], [-0.71, 0.79, 39.57], [-2.18, 8.24, 39.57], [3.19, 5.34, 38.69], [-3.94, 6.44, 38.68], [-2.98, 7.91, 37.82], [1.67, 3.17, 37.82], [0.21, 10.62, 37.82], [-0.39, 1.77, 36.93], [-1.56, 8.82, 36.93], [-0.6, 10.29, 36.06], [4.05, 5.55, 36.06], [-3.37, 7.05, 36.06], [1.95, 4.12, 35.17], [-5.11, 5.24, 35.12], [-4.15, 6.73, 34.29], [0.53, 1.97, 34.32], [-0.95, 9.45, 34.37], [4.26, 6.34, 33.63], [-2.75, 7.66, 33.46], [-1.87, 9.04, 32.41], [2.83, 4.4, 32.61], [-4.5, 6.01, 32.3], [1.01, 3.12, 31.7], [-0.42, 10.17, 31.82], [0.44, 11.41, 30.92], [-0.73, 0.79, 30.32], [-2.31, 8.37, 30.81], [-2.04, 5.82, 48.91], [2.91, 7.4, 49.33], [-2.44, 2.58, 48.14], [-3.51, 4.06, 48.25], [0.91, 5.38, 48.28], [0.2, 8.5, 48.11], [-0.87, 3.63, 47.79], [0.12, 5.02, 46.68], [-1.31, 6.17, 46.73], [3.2, 7.69, 46.54], [-3.35, 4.72, 45.56], [1.41, 5.86, 45.62], [2.33, 7.31, 44.82], [1.11, 8.57, 44.78], [-0.41, 4.05, 44.87], [-0.98, 7.13, 43.96], [-2.15, 2.27, 43.95], [-1.2, 3.74, 43.09], [-2.5, 4.96, 43.08], [1.99, 6.45, 43.08], [1.4, 9.51, 42.2], [0.23, 4.65, 42.2], [1.19, 6.12, 41.33], [-0.12, 7.34, 41.33], [-1.58, 2.88, 41.33], [-2.18, 5.94, 40.45], [2.61, 7.03, 40.44], [-2.39, 2.55, 39.57], [-3.69, 3.77, 39.57], [0.8, 5.26, 39.57], [0.21, 8.32, 38.69], [-0.96, 3.46, 38.68], [-0.01, 4.93, 37.82], [-1.31, 6.15, 37.82], [3.18, 7.65, 37.82], [-3.37, 4.74, 36.93], [1.42, 5.84, 36.93], [2.38, 7.32, 36.06], [1.08, 8.53, 36.06], [-0.39, 4.07, 36.06], [-1.01, 7.13, 35.14], [-2.13, 2.25, 35.16], [-1.19, 3.73, 34.28], [-2.47, 4.94, 34.21], [2.01, 6.46, 34.36], [1.29, 9.4, 33.53], [0.26, 4.67, 33.53], [1.06, 6.18, 32.5], [-0.22, 7.43, 32.67], [-1.38, 2.79, 32.48], [-1.96, 6.01, 31.39], [2.49, 7.22, 31.81], [3.85, 8.03, 30.95], [-2.5, 3.56, 30.1], [0.43, 5.37, 31.02]], "relaxed_positions_A": [[-2.25, 9.64, 6.67], [-0.73, 6.66, 6.68], [-0.07, 2.89, 7.49], [-2.91, 5.87, 7.5], [-3.7, 8.17, 8.01], [0.72, 5.19, 8.01], [3.7, 5.23, 9.64], [-0.72, 8.21, 9.64], [0.0, 0.01, 10.34], [2.98, 2.98, 10.33], [-3.7, 6.69, 11.05], [0.73, 3.71, 11.05], [3.69, 3.69, 12.61], [-0.71, 6.67, 12.61], [0.0, 2.98, 13.32], [-2.98, 5.96, 13.32], [2.26, 2.26, 14.03], [0.71, 5.24, 14.03], [3.69, 5.24, 15.58], [-0.71, 8.22, 15.58], [0.0, 0.0, 16.3], [2.98, 2.98, 16.3], [-3.69, 6.67, 17.01], [0.71, 3.69, 17.01], [3.69, 3.69, 18.56], [-0.71, 6.67, 18.56], [0.0, 2.98, 19.28], [-2.98, 5.96, 19.28], [2.26, 2.26, 19.99], [0.71, 5.24, 19.99], [3.69, 5.24, 21.54], [-0.71, 8.22, 21.54], [0.0, 0.0, 22.26], [2.98, 2.98, 22.26], [-3.69, 6.67, 22.97], [0.71, 3.69, 22.97], [3.7, 3.69, 24.52], [-0.72, 6.68, 24.51], [0.0, 2.98, 25.22], [-2.97, 5.95, 25.24], [2.29, 2.27, 25.96], [0.71, 5.25, 25.93], [3.7, 5.18, 27.51], [-0.7, 8.14, 27.58], [-0.01, 11.9, 28.14], [-2.97, 8.81, 28.18], [-3.72, 6.63, 28.84], [0.76, 3.64, 28.78], [-2.25, 3.69, 6.67], [5.23, 6.66, 6.68], [-0.07, 8.84, 7.49], [3.05, 5.87, 7.5], [2.26, 8.17, 8.01], [0.72, 11.15, 8.01], [-2.26, 5.23, 9.64], [-0.72, 2.26, 9.64], [0.0, 5.96, 10.34], [-2.97, 2.98, 10.33], [2.25, 6.69, 11.05], [0.73, 9.67, 11.05], [-2.26, 3.69, 12.61], [5.24, 6.67, 12.61], [0.0, 8.94, 13.32], [2.98, 5.96, 13.32], [2.26, 8.22, 14.03], [0.71, 11.2, 14.03], [-2.26, 5.24, 15.58], [-0.71, 2.26, 15.58], [0.0, 5.96, 16.3], [2.98, 8.94, 16.3], [2.26, 6.67, 17.01], [0.71, 9.65, 17.01], [-2.26, 3.69, 18.56], [5.24, 6.67, 18.56], [0.0, 8.94, 19.28], [2.98, 5.96, 19.28], [2.26, 8.22, 19.99], [0.71, 11.2, 19.99], [-2.26, 5.24, 21.54], [-0.71, 2.26, 21.54], [0.0, 5.96, 22.26], [2.98, 8.94, 22.26], [2.26, 6.67, 22.97], [0.71, 9.65, 22.97], [-2.26, 3.69, 24.5], [-0.71, 0.71, 24.51], [0.01, 8.93, 25.25], [2.98, 5.94, 25.22], [2.27, 8.21, 25.93], [0.72, 11.18, 25.95], [-2.22, 5.19, 27.49], [-0.72, 2.24, 27.45], [0.09, 5.86, 28.14], [2.99, 8.88, 28.11], [2.31, 6.62, 28.85], [0.79, 9.68, 28.86], [0.9, 2.89, 48.84], [-0.11, 10.42, 49.26], [-5.46, 5.6, 48.07], [-0.57, 1.12, 48.18], [-2.11, 8.4, 48.22], [3.14, 5.56, 48.04], [-3.89, 6.65, 47.72], [-2.9, 8.04, 46.61], [1.62, 3.23, 46.66], [0.18, 10.71, 46.48], [-0.41, 1.79, 45.5], [-1.61, 8.88, 45.56], [-0.69, 10.33, 44.76], [4.04, 5.63, 44.71], [-3.43, 7.07, 44.8], [1.95, 4.19, 43.89], [-5.17, 5.29, 43.89], [-4.22, 6.76, 43.02], [0.44, 2.02, 43.02], [-1.03, 9.48, 43.02], [4.33, 6.58, 42.14], [-2.79, 7.67, 42.13], [-1.84, 9.15, 41.26], [2.82, 4.41, 41.26], [-4.6, 5.9, 41.26], [0.76, 3.0, 40.38], [-0.41, 10.06, 40.37], [-5.41, 5.57, 39.51], [-0.75, 0.83, 39.51], [-2.22, 8.29, 39.51], [3.14, 5.38, 38.62], [-3.98, 6.48, 38.62], [-3.03, 7.96, 37.75], [1.63, 3.22, 37.75], [0.16, 10.67, 37.75], [-0.43, 1.81, 36.87], [-1.6, 8.87, 36.86], [-0.64, 10.34, 36.0], [4.01, 5.6, 35.99], [-3.41, 7.09, 36.0], [1.92, 4.18, 35.11], [-5.15, 5.29, 35.06], [-4.19, 6.76, 34.24], [0.5, 2.02, 34.25], [-1.0, 9.5, 34.3], [4.22, 6.36, 33.57], [-2.8, 7.7, 33.38], [-1.92, 9.08, 32.33], [2.8, 4.45, 32.53], [-4.54, 6.02, 32.27], [0.97, 3.13, 31.7], [-0.47, 10.21, 31.74], [0.43, 11.42, 30.87], [-0.71, 0.81, 30.24], [-2.35, 8.43, 30.72], [-2.08, 5.87, 48.84], [2.87, 7.44, 49.26], [-2.48, 2.63, 48.07], [-3.55, 4.1, 48.18], [0.87, 5.43, 48.22], [0.16, 8.54, 48.04], [-0.92, 3.68, 47.72], [0.08, 5.06, 46.61], [-1.36, 6.21, 46.66], [3.16, 7.73, 46.48], [-3.39, 4.77, 45.5], [1.37, 5.9, 45.56], [2.29, 7.35, 44.76], [1.06, 8.61, 44.71], [-0.45, 4.09, 44.8], [-1.03, 7.17, 43.89], [-2.19, 2.31, 43.89], [-1.24, 3.79, 43.02], [-2.54, 5.0, 43.02], [1.95, 6.5, 43.02], [1.36, 9.55, 42.14], [0.19, 4.7, 42.13], [1.14, 6.17, 41.26], [-0.16, 7.39, 41.26], [-1.62, 2.92, 41.26], [-2.22, 5.98, 40.38], [2.57, 7.08, 40.37], [-2.43, 2.59, 39.51], [-3.73, 3.81, 39.51], [0.76, 5.31, 39.51], [0.16, 8.36, 38.62], [-1.0, 3.5, 38.62], [-0.05, 4.98, 37.75], [-1.35, 6.19, 37.75], [3.14, 7.69, 37.75], [-3.41, 4.79, 36.87], [1.38, 5.89, 36.86], [2.33, 7.36, 36.0], [1.03, 8.58, 35.99], [-0.43, 4.12, 36.0], [-1.05, 7.18, 35.08], [-2.17, 2.3, 35.09], [-1.23, 3.77, 34.23], [-2.51, 4.98, 34.15], [1.97, 6.51, 34.29], [1.26, 9.42, 33.46], [0.21, 4.72, 33.43], [1.03, 6.23, 32.4], [-0.26, 7.49, 32.61], [-1.42, 2.82, 32.44], [-2.0, 6.01, 31.41], [2.43, 7.31, 31.75], [3.85, 8.04, 30.9], [-2.45, 3.58, 30.05], [0.35, 5.49, 30.89]], "largest_force_eV_per_A": 0.055}, "notes_on_the_results": {"warnings": ["The joined cell has rearranged, moving an atom of O in PbTiO₃ by 1.5 Å, and another search could end elsewhere.", "Alone, the slab of PbTiO₃ has rearranged, moving an atom of O by 1.6 Å. Its bare levels are that slab's, and the work is measured against it."]}, "run_times": ["structure search with the learned potential PET-MAD and D3 (206 atoms): 839 s on 16 vCPUs (AMD EPYC).", "r²SCAN+rVV10 potentials and edges of a bulk crystal in our DFT code, 2 runs (5 to 12 atoms): 4 to 6 s each on 16 vCPUs (AMD EPYC).", "HSE06 band edges of a bulk crystal in our DFT code, 2 runs (5 to 12 atoms): 10 to 13 s each on 16 vCPUs (AMD EPYC).", "r²SCAN+rVV10 relaxation of a slab in our DFT code, 5 runs (96 to 206 atoms): 71 to 1,768 s each on 16 vCPUs (AMD EPYC, Intel Xeon).", "r²SCAN+rVV10 single point of a slab in our DFT code, 2 runs (206 atoms): 361 to 462 s each on 60 vCPUs (AMD EPYC).", "r²SCAN+rVV10 single point of a slab in our DFT code, 3 runs (96 to 110 atoms): 112 to 187 s each on 16 vCPUs (AMD EPYC, Intel Xeon)."]}